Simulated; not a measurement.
{"formula": "Fr2SeF6", "space_group": "P-3m1", "property": "electric field gradients and quadrupole couplings", "method": {"name": "r²SCAN", "program": "dft", "known_error": "In our tests on 74 crystals, 83 quadrupole couplings of various elements lay typically 10% from the measured ones, and within 25% four times in five, though small ones can be far off."}, "notes": ["The gradients are for atoms at rest. Vzz is the tensor's principal value of largest size.", "We haven't compared a gradient at Fr with measurement, so the known error doesn't cover it.", "The values leave out spin–orbit coupling.", "The remaining notes are on the crystal's structure and ground state.", "Nearly all the compounds of Fr from which the hull is built are copies of like elements' compounds, so a missing competing phase is likelier than usual.", "The gap of a halide in r²SCAN is typically 25 to 35% too narrow, by our tests."], "values": {"sites": {"Fr": {"Vzz_1e21_V_per_m2": 5.45, "asymmetry": 0.0}, "Se": {"Vzz_1e21_V_per_m2": 0.32, "asymmetry": 0.0}, "F": {"Vzz_1e21_V_per_m2": 13.2, "asymmetry": 0.04, "Vzz_axis": "towards a neighbouring Se"}}}, "structure": {"cell": {"a": 6.404, "c": 5.127}, "sites": [["Fr", "2d", "1/3", "2/3", 0.2982], ["Se", "1a", 0, 0, 0], ["F", "6i", 0.1466, 0.8534, 0.7889]], "relaxed_in": "r²SCAN", "starting_structure": "a guess, made by putting other elements into another crystal's structure, with its cell estimated from like compounds, by learned potentials and a fit to DFT's volumes"}, "ground_state": {"method": "r²SCAN", "program": "dft", "energy_above_hull_meV_per_atom": 0, "magnetic_order": "none"}, "notes_on_the_results": {"notes": ["Among the atoms of F, Vzz lies along 3 different directions.", "By Löwdin's projections, F's p orbital along the axis of Vzz holds 1.72 electrons, and the two across it 1.95 each on average. These counts move charge from anions to cations, so they compare only between sites with like neighbours, and to about 0.03 electron. In our tests such counts followed large changes of a gradient, but not always those of about 10%."]}, "run_times": {"this_property": ["r²SCAN single point with electric field gradients (9 atoms, 243 k-points): 19 s on 4 vCPUs (Intel Xeon).", "r²SCAN single point (9 atoms, 243 k-points): 11 s on 4 vCPUs (AMD EPYC).", "Together these used 2.0 vCPU-minutes."]}}